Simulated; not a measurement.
{"material": "Im-3m Li(100) on Cmc2₁ SrBi₂Ta₂O₉(100)", "family": "metals on semiconductors and insulators", "design": {"substrate": "SrBi2Ta2O9", "film": "Li", "fit": 1}, "method": "Our DFT code. r²SCAN+rVV10 with PAW at 480 eV and a dipole correction, on two stoichiometric slabs that meet at one interface, in vacuum. A metal's slab is about 12 Å thick, and another's about 18 to 22 Å, or less in the densest crystals. The learned potential PET-MAD, with D3, thins the strained film, relaxes each slab's far face, and searches the placings of a few stored endings. It moves a magnetic metal, and some other magnets, only as a whole, and those thin as a usual metal does. For up to three pairs of endings, DFT then relaxes up to 6 Å on each side of the interface, with the rest of the film rigid, and the same atoms of each slab alone. The values are those of the pair with the highest work of separation less the cost of its two cuts, which is the potential's less what the bare slabs gain in DFT. Band edges are the unstrained bulk crystals' in HSE06, plus spin–orbit shifts from r²SCAN in VASP where an element is as heavy as Cu (in a magnet, only with Se, Br, Te or I). They are lined up by the atoms' potentials in each slab's middle, and followed to the interface along any field there. Where a metal's carriers enter r²SCAN's own bands, they are read just behind the relaxed atoms. The crystals were relaxed once beforehand in VASP's r²SCAN+rVV10, and PET-MAD ranked their faces.", "check_against_measurements": {"summary": "The barriers were compared with published measurements on 249 pairs, whatever face was measured and with a pair's two barriers related by its measured gap, and were 0.45 eV off for electrons and 0.53 for holes (root mean square), with the largest misses on wide gaps. Their differences between two substrates under one metal beat predicting none, though for electrons only narrowly without the gaps of over 5 eV, but those between two metals on one substrate didn't: they were 0.44 eV off against 0.38, though 70% of those measured at 0.2 eV or more had the right sign. The works were compared with those of 62 pairs, mostly from liquid drops on ceramics or glass and then raised by 28% (the median by which the solid metals' calculated surface energies exceed their liquids' measured surface tensions), and were 0.76 J/m² too high on average, most of all on nitrides, SiC and diamond, and their differences were worse than predicting none (1.04 against 0.54 J/m²). The dipole is unchecked. Where two metals' barriers were calculated to differ by 0.65 eV or more, the measured difference was typically a third of that, so a ranking of metals is the calculation's, and may not hold in real contacts. The 25 electron barriers that were calculated at 0.6 eV or less, with 1.5 eV or more for holes, were 0.5 eV too low on average. About a fifth of the library was added after this comparison: most of its magnets, ordered alloys and semimetals, every crystal of over 24 atoms, and those with Pr, Nd or a noble gas. Eleven electron barriers with those metals, seven of them Cr's, were then 0.77 eV off, or 0.43 without Cr on BN, which was 2.2 eV too low. Three more were stopped unfinished.", "properties": {"electron barrier": {"bar": "missed, with an error in a change of substrate of 0.63 eV, against a bar of 0.40 and 1.31 for predicting no change", "least_change_taken_as_resolved": "0.65 eV"}, "hole barrier": {"bar": "missed, with an error in a change of substrate of 0.80 eV, against a bar of 0.40 and 1.71 for predicting no change", "least_change_taken_as_resolved": "0.8 eV"}}, "failed": {"a barrier's change between two metals on one substrate": "an error of 0.44 eV, against a bar of 0.40 and 0.38 for predicting no change", "work of separation": "an error in a change of 1.04 J/m², against a bar of 0.45 and 0.54 for predicting no change"}}, "known_limit": "Against measurements of liquid metals on crystals with a gap, this method's works of separation did worse than predicting no change. They are those of ideal, clean faces, and can be many times the measured ones, above all on diamond, SiC and nitrides. Our DFT code often warns that a k-mesh, which is shifted off Γ, lacks the crystal's symmetry. For 107 bulk crystals with that warning, the HSE06 gaps were within 0.1 eV of VASP's. Its effect on the slabs is untested.", "no_result": "In the learned potential PET-MAD the two crystals' atoms mix at once, so the search found no abrupt interface.", "run_times": ["r²SCAN+rVV10 potentials and edges of a bulk crystal in our DFT code (28 atoms): 16 s on 16 vCPUs (AMD EPYC).", "HSE06 band edges of a bulk crystal in our DFT code (28 atoms): 33 s on 60 vCPUs (AMD EPYC)."]}